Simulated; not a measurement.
{"property": "how strain changes a point defect's energies", "host": "crystalline InGaZnO4 with Ga and Zn ordered", "formula": "InGaZnO4", "defect": "Ag on a site of Ga", "symbol": "Ag_Ga", "method": "Plane-wave PAW DFT, in a supercell of 168 sites with one k-point away from Γ, Gaussian smearing of 0.01 eV and no symmetry, at 0 K and without vibrations, dispersion or spin–orbit coupling. Each charge starts from its own lowest site, structure and spin, which a search of many sites, rebonded shapes and random moves had found in r²SCAN and HSE06, without strain. HSE06 relaxed the atoms to 0.005 eV/Å without strain, and to 0.01 at each strain of the series. DD-r²SCAN, r²SCAN and HSEsol each moved the atoms again, without strain. Each method has its own lattice and elastic constants, and its cutoff's middle is 510 eV in HSE06, 570 eV in DD-r²SCAN, 570 eV in r²SCAN and 570 eV in HSEsol. DD-r²SCAN is a dielectric-dependent global hybrid on r²SCAN, whose 24.7% of exact exchange is the inverse of r²SCAN's optical permittivity. Each relaxed cell was searched for lower electronic states, with an open shell's net spin held. A strained one starts from the unstrained structure and magnetic order, so another form may come lower under strain. Dipoles come from the stress less the perfect supercell's, averaged over the defect's own symmetry. Charged formation energies have Kumagai and Oba's correction, with r²SCAN's static permittivity and its slope in the strain. Their dipoles take the band edge's own slope, in place of the program's estimated offset.", "known_error": "Against measurements, and as a share of their mean size, HSE06 missed the volumes of 12 dopants in Si, Ge, GaAs and diamond by 20% on average, the pressure shifts of 16 levels in Si, Ge, GaAs and InP by 19%, and the traceless dipoles of 6 defects in Si and diamond by 26%, with every clear sign right. Most of those levels' shifts are largely the band's own. No other host was checked, and so no oxide or nitride.", "definitions": "Strain and stress are positive in tension. The conventional cell's a lies along x and its b in the plane of x and y, and tensors are listed as xx, yy, zz, yz, xz and xy. The elastic dipole is minus the formation energy's slope in the strain, with the atoms' chemical potentials fixed. The relaxation volume is that energy's slope in the pressure, where 1 Å³ is 6.24 meV/GPa. It's the crystal's change of volume at a fixed number of sites. An atom's listed neighbours are only its nearest, and may leave out bonds that are over about a tenth longer. A charged defect's values depend on where its electrons go, and have the Fermi level tied to the valence band's top unless they name the conduction band. Where a strain splits either edge, dipoles and slopes take its mean, while the series takes the highest valence state and the lowest conduction one. Under biaxial strain the crystal is a film on the named plane with a free face, and under uniaxial stress a bar along the named direction with free sides, both by linear elasticity. The values hold only for the printed form and its copies under the host's symmetry. Any form on an unlike site or along an unlike bond wasn't strained, though it can lie close in energy and have slopes of the other sign.", "notes": ["By the search it can also take the charge -2, at which it wasn't strained.", "All the methods share a supercell and k-point that needn't have the host's symmetry. Where an unpaired electron has nearly equal orbitals to choose from, that can pick one or turn the dipole.", "r²SCAN has no value for the charge +1, since its spin was shared out differently."], "host_crystal": {"space_group": "P2/m", "a_b_c_Å": {"HSE06": [5.751, 3.292, 8.862], "DD-r²SCAN": [5.718, 3.272, 8.774], "r²SCAN": [5.758, 3.296, 8.828], "HSEsol": [5.709, 3.269, 8.758]}, "β_in_HSE06_degrees": 103.1, "volume_per_atom_Å3": {"HSE06": 11.67, "DD-r²SCAN": 11.42, "r²SCAN": 11.65, "HSEsol": 11.37}, "bulk_modulus_GPa": {"HSE06": 171, "DD-r²SCAN": 189, "r²SCAN": 176, "HSEsol": 187}, "elastic_constants_in_HSE06_GPa": {"C11": 278, "C12": 146, "C13": 133, "C15": 8, "C22": 283, "C23": 132, "C25": -10, "C33": 206, "C35": 2, "C44": 73, "C46": -11, "C55": 71, "C66": 66}, "band_gap_eV": {"HSE06": 3.03, "DD-r²SCAN": 4.2, "r²SCAN": 1.79, "HSEsol": 3.04}, "gap_under_pressure_meV_per_GPa": {"HSE06": 23.1, "DD-r²SCAN": 23.0, "r²SCAN": 19.7, "HSEsol": 22.7}, "dipole_to_add_per_unit_charge_for_the_conduction_band_in_HSE06_eV": [6.1, 8.3, 1.0, 0.0, 0.0, 0.0]}, "states": [{"charge": 1, "net_spin_μB": 1, "structure_in_HSE06": {"point_group_within_0.04_Å": "m", "in_words": "One Ag has 4 O at 1.97 to 2.03 Å and 1 O at 2.26 Å, and lies 0.25 Å from a site of Ga, which in the perfect crystal has 5 neighbours at a mean 1.95 Å. The largest moments, in μB, are 0.60 on O and 0.14 on Ag.", "nearest_atoms_Å": ["Ag 0.00 0.00 0.00", "O -0.13 0.00 1.97", "O 0.69 1.87 -0.17", "O 0.70 -1.86 -0.17", "O -0.19 0.00 -2.02", "O -2.24 0.01 -0.31"]}, "Bader_charges_and_volumes_in_HSE06": "Ag +1.28 e and 13.9 Å³; the perfect host's Ga +1.99 e and 8.0 Å³; the perfect host's In +1.98 e and 11.6 Å³; the perfect host's O -1.33 e and 13.1 Å³; the perfect host's Zn +1.35 e and 9.8 Å³", "elastic_dipole_eV": {"HSE06": [6.7, 11.8, 10.0, 0.0, 0.7, 0.0], "DD-r²SCAN": [7.6, 13.1, 11.8, 0.0, 0.5, 0.0], "HSEsol": [6.3, 11.6, 9.2, 0.0, 0.7, 0.0]}, "relaxation_volume_Å3": {"HSE06": 9.0, "DD-r²SCAN": 9.4, "HSEsol": 7.8}, "relaxation_volume_with_the_Fermi_level_at_the_conduction_band_Å3": {"HSE06": 12.7, "DD-r²SCAN": 13.1, "HSEsol": 11.4}, "slopes_of_the_formation_energy": {"meV_per_%_of_biaxial_strain": {"(0 0 1)": {"HSE06": -57, "DD-r²SCAN": -62, "HSEsol": -67}}, "meV_per_%_of_strain_under_uniaxial_stress": {"[1 0 0]": {"HSE06": 15, "DD-r²SCAN": 18, "HSEsol": 15}}}}, {"charge": 0, "net_spin_μB": 0, "structure_in_HSE06": {"point_group_within_0.1_Å": "m", "in_words": "One Ag has 2 O at 1.98 to 1.99 Å and 3 O at 2.14 to 2.15 Å, and lies on a site of Ga, which in the perfect crystal has 5 neighbours at a mean 1.95 Å.", "nearest_atoms_Å": ["Ag 0.00 0.00 0.00", "O -0.01 0.00 1.98", "O -0.05 0.00 -1.99", "O 1.02 1.87 -0.24", "O 1.03 -1.86 -0.23", "O -2.12 0.01 -0.35"]}, "Bader_charges_and_volumes_in_HSE06": "Ag +1.21 e and 14.4 Å³", "elastic_dipole_eV": {"HSE06": [9.8, 11.2, 3.9, 0.0, 0.4, 0.0], "DD-r²SCAN": [10.4, 11.8, 4.1, 0.0, 0.4, 0.0], "r²SCAN": [9.9, 11.2, 4.7, 0.0, 0.4, 0.0], "HSEsol": [9.8, 11.1, 3.6, 0.0, 0.3, 0.0]}, "relaxation_volume_Å3": {"HSE06": 6.6, "DD-r²SCAN": 6.5, "r²SCAN": 7.1, "HSEsol": 6.1}, "slopes_of_the_formation_energy": {"meV_per_%_of_biaxial_strain": {"(0 0 1)": {"HSE06": -161, "DD-r²SCAN": -171, "r²SCAN": -153, "HSEsol": -165}}, "meV_per_%_of_strain_under_uniaxial_stress": {"[1 0 0]": {"HSE06": -46, "DD-r²SCAN": -46, "r²SCAN": -41, "HSEsol": -45}}}}, {"charge": -1, "net_spin_μB": 1, "structure_in_HSE06": {"point_group_within_0.04_Å": "m", "in_words": "One Ag has 5 O at 2.10 to 2.24 Å, and lies on a site of Ga, which in the perfect crystal has 5 neighbours at a mean 1.95 Å. The host's other largest moves are O by 0.37 Å, O by 0.36 Å and O by 0.36 Å. The largest moments, in μB, are 0.49 on Ag, 0.16 on O and 0.11 on O.", "nearest_atoms_Å": ["Ag 0.00 0.00 0.00", "O -0.02 0.01 2.10", "O -0.07 0.00 -2.16", "O 1.04 1.93 -0.30", "O 1.05 -1.93 -0.31", "O -2.20 0.01 -0.43"]}, "Bader_charges_and_volumes_in_HSE06": "Ag +0.99 e and 15.9 Å³", "elastic_dipole_eV": {"HSE06": [11.1, 15.4, 5.9, 0.0, 0.9, 0.0], "DD-r²SCAN": [11.6, 16.0, 6.1, 0.0, 1.0, 0.0], "r²SCAN": [10.5, 14.5, 5.7, 0.0, 1.1, 0.0], "HSEsol": [11.0, 15.1, 5.4, 0.0, 0.9, 0.0]}, "relaxation_volume_Å3": {"HSE06": 8.8, "DD-r²SCAN": 8.5, "r²SCAN": 8.5, "HSEsol": 8.0}, "relaxation_volume_with_the_Fermi_level_at_the_conduction_band_Å3": {"HSE06": 5.1, "DD-r²SCAN": 4.8, "r²SCAN": 5.3, "HSEsol": 4.4}, "slopes_of_the_formation_energy": {"meV_per_%_of_biaxial_strain": {"(0 0 1)": {"HSE06": -189, "DD-r²SCAN": -201, "r²SCAN": -181, "HSEsol": -196}}, "meV_per_%_of_strain_under_uniaxial_stress": {"[1 0 0]": {"HSE06": -35, "DD-r²SCAN": -34, "r²SCAN": -31, "HSEsol": -35}}}}], "levels": [{"transition": "(+1/0)", "above_the_valence_band_eV": {"HSE06": 0.32, "DD-r²SCAN": 0.85, "HSEsol": 0.24}, "growth_of_its_distance_from_the_valence_band_meV_per_GPa": {"HSE06": -15, "DD-r²SCAN": -18, "HSEsol": -10}, "growth_of_its_distance_from_the_conduction_band_meV_per_GPa": {"HSE06": 38, "DD-r²SCAN": 41, "HSEsol": 33}}, {"transition": "(0/-1)", "above_the_valence_band_eV": {"HSE06": 1.54, "DD-r²SCAN": 1.94, "r²SCAN": 0.91, "HSEsol": 1.62}, "growth_of_its_distance_from_the_valence_band_meV_per_GPa": {"HSE06": 14, "DD-r²SCAN": 13, "r²SCAN": 8, "HSEsol": 12}, "growth_of_its_distance_from_the_conduction_band_meV_per_GPa": {"HSE06": 9, "DD-r²SCAN": 10, "r²SCAN": 11, "HSEsol": 11}}], "agreement_of_the_methods": "Each of the defect's volumes and slopes has 3 to 4 methods. Of the 15 that aren't close to zero, they agree on every sign, and their range is a median 14% of the largest size. They differ on the order of the charges' volumes.", "series_in_HSE06": {"hydrostatic_pressure": {"volume_change_%": [-1.5, 0.0, 1.5], "pressure_GPa": [2.68, 0.0, -2.45], "band_gap_eV": [3.092, 3.032, 2.974], "charge_+1": {"change_in_formation_energy_meV": [143, 0, -146], "the_same_at_the_conduction_band_meV": [203, 0, -205], "mean_distance_from_Ag_to_its_4_nearest_O_Å": [1.99, 1.999, 2.007]}, "charge_0": {"change_in_formation_energy_meV": [106, 0, -106], "mean_distance_from_Ag_to_its_5_nearest_O_Å": [2.07, 2.081, 2.092]}, "charge_-1": {"change_in_formation_energy_meV": [140, 0, -141], "mean_distance_from_Ag_to_its_5_nearest_O_Å": [2.173, 2.186, 2.199]}, "(+1/0)_above_the_valence_band_eV": [0.282, 0.319, 0.359], "(0/-1)_above_the_valence_band_eV": [1.576, 1.542, 1.506]}, "biaxial_strain_on_(0 0 1)": {"strain_%": [-2.0, -1.0, 0.0, 1.0, 2.0], "stress_GPa": [-5.47, -2.64, 0.0, 2.47, 4.77], "volume_change_per_unit_strain": 0.71, "band_gap_eV": [3.303, 3.166, 3.032, 2.904, 2.783], "rise_of_the_valence_top_beyond_its_mean_slope_meV": [0, 0, 0, -1, -5], "charge_+1": {"change_in_formation_energy_meV": [125, 60, 0, -58, -113], "the_same_at_the_conduction_band_meV": [396, 194, 0, -186, -362], "mean_distance_from_Ag_to_its_4_nearest_O_Å": [1.998, 1.998, 1.999, 2.0, 2.001]}, "charge_0": {"change_in_formation_energy_meV": [353, 169, 0, -152, -288], "mean_distance_from_Ag_to_its_5_nearest_O_Å": [2.073, 2.077, 2.081, 2.084, 2.088]}, "charge_-1": {"change_in_formation_energy_meV": [404, 197, 0, -184, -352], "mean_distance_from_Ag_to_its_5_nearest_O_Å": [2.179, 2.183, 2.186, 2.189, 2.194]}, "(+1/0)_above_the_valence_band_eV": [0.547, 0.427, 0.319, 0.224, 0.143], "(0/-1)_above_the_valence_band_eV": [1.592, 1.569, 1.542, 1.511, 1.478]}, "uniaxial_stress_along_[1 0 0]": {"strain_%": [-1.0, 0.0, 1.0], "stress_GPa": [-1.73, 0.0, 1.7], "volume_change_per_unit_strain": 0.24, "band_gap_eV": [3.063, 3.032, 3.002], "charge_+1": {"change_in_formation_energy_meV": [-16, 0, 12], "the_same_at_the_conduction_band_meV": [15, 0, -18], "mean_distance_from_Ag_to_its_4_nearest_O_Å": [1.998, 1.999, 2.0]}, "charge_0": {"change_in_formation_energy_meV": [43, 0, -48], "mean_distance_from_Ag_to_its_5_nearest_O_Å": [2.079, 2.081, 2.082]}, "charge_-1": {"change_in_formation_energy_meV": [34, 0, -36], "mean_distance_from_Ag_to_its_5_nearest_O_Å": [2.185, 2.186, 2.187]}, "(+1/0)_above_the_valence_band_eV": [0.378, 0.319, 0.259], "(0/-1)_above_the_valence_band_eV": [1.533, 1.542, 1.553]}}, "run_times": ["HSE06 relaxation and search for lower states of the perfect supercell, in the DFT code (168 atoms): 39 s on one H100.", "HSE06 relaxation and search for lower states, in the DFT code, 2 runs (168 atoms): 42 to 45 s each on one H100.", "HSE06 relaxations and searches for lower states under strain of the perfect supercell, in the DFT code, 3 runs (168 atoms): 62 to 110 s each on one H200.", "HSE06 relaxations and searches for lower states under strain, in the DFT code (168 atoms): 254 s on one H200.", "HSE06 relaxation and search for lower states, in the DFT code (168 atoms): 35 s on one H200.", "HSE06 relaxations and searches for lower states under strain, in the DFT code, 2 runs (168 atoms): 212 to 255 s each on one H100.", "DD-r²SCAN relaxation and search for lower states of the perfect supercell, in the DFT code (168 atoms): 48 s on one H200.", "DD-r²SCAN relaxation and search for lower states, in the DFT code, 2 runs (168 atoms): 74 to 87 s each on one H200.", "DD-r²SCAN relaxation and search for lower states, in the DFT code (168 atoms): 60 s on one H100.", "r²SCAN relaxation and search for lower states of the perfect supercell, in the DFT code (168 atoms): 88 s on 16 vCPUs (AMD EPYC).", "r²SCAN relaxation and search for lower states, in the DFT code, 3 runs (168 atoms): 194 to 312 s each on 16 vCPUs (AMD EPYC).", "HSEsol relaxation and search for lower states of the perfect supercell, in the DFT code (168 atoms): 53 s on one H200.", "HSEsol relaxation and search for lower states, in the DFT code (168 atoms): 61 s on one H100.", "HSEsol relaxation and search for lower states, in the DFT code, 2 runs (168 atoms): 50 to 71 s each on one H200."]}